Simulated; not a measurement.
{"series": "Thermal ALD from [Cu(iPr-amd)]2 and Al(N(CH3)2)3 and then H2", "what_changes": "the film or its face", "about": "These values are gathered from the members' own records, and the series may have further members that aren't given here. A pair of members is compared in the methods that have both. The methods disagree on it if two put it in opposite orders, each by more than any stated margin, and it's otherwise too close to tell if one is within that margin. Signs are counted likewise. A percentage is null where the mean size is within the margin. Agreement between methods doesn't show that they're right.", "quantities": [{"quantity": "the lowest temperature at which the precursor by itself goes on depositing its metal, or a carbide, nitride, oxide or phosphide of it, in K", "methods_and_checks": ["Our own mean-field simulations of thermal ALD on one face of the film, every 25 °C from 50 to 650 °C, with rate constants from plane-wave DFT: rev-vdW-DF2's structures and vibrations, and each functional's single points. Doses are 10 Pa of the precursor for 2 s and 100 Pa of each co-reactant for 10 s. optB88-vdW is close kin to rev-vdW-DF2, and RPBE has no dispersion, which can give a molecule a false barrier to landing. The model has only the film's own surface and buries free carbon only where a quantity says so, so it can miss the decomposition that ends a real window. It assumes that by-products never return, so that an uphill cycle can run, that a dose of Si or B limits itself, and that just one layer of a compound film can react in a cycle, and mixes freely. It also assumes that H and a co-reactant's own species don't crowd the precursor's, though in DFT's layers they do. Many windows rest on that, so a note gives rev-vdW-DF2's value with shared crowding where it differs. Each cycle has its own list of steps, whose choice can change a carbon-bearing precursor's growth hundreds of times, and decide whether there is any. A full layer can jam, since a step's products need their whole size in it, which can give a false lack of growth. Growth can be very sensitive to those sizes: making one residue 7% smaller cut one cycle's a hundredfold, and giving fragments that differ only in H their own sizes, in place of one, moved some onsets by over 200 K, in several functionals alike. Growth counts as the film's where it's near its composition, the precursor doesn't go on depositing with its residues, and no one foreign solid stays favoured, with over one atom a nm² of its foreign elements on the face, through all the doses (in unlimited growth, the precursor's) of the last cycle, or of most of the last ones where they swing. One usually is after some dose, so a real film may be impure. Growth doesn't count as self-limited where a longer dose of the precursor, or of a co-reactant with Al or Zn, was found to raise the deposit steeply, to several layers. All four functionals put every checked deposition from a halide, a carbonyl or RuO4 too far uphill, by about half of its enthalpy's mean size, so a lack of growth, or etching, may be false even where they agree. This model missed our pass mark against published processes (70% of each outcome right, and temperatures within 50 K, better than guessing their median and 75% in order). So did an earlier version, whose cases guided its changes. It ran at its own doses, on flat faces, and is fitted to no case, but wasn't built blind to any. Growth counted, self-limited or not, at any temperature that the paper tried, unless one foreign solid stayed favoured. The figures are rev-vdW-DF2's. Its new cases are too few for a pass. Of 6 processes that grew the metal, it grew it in 3, but all of those are just old cases with one more dose. In 6 that grew an oxide or a nitride, it grew no metal, but nothing else either. For 7 precursors, its temperatures of decomposition were a mean 219 K from the published ones (42% of the absolute temperature; +162 K with its sign), or 120 K (23%; +40 K) if their carbon can become graphite, against 85 K for guessing their median. Many of the published ones are only upper bounds, and one is disputed. On the old cases, which are no test of the changes, it grew the metal in 19 of the 24 that did (RPBE in 4, and rev-vdW-DF2 in 2 if every adsorbate crowds every other), and wrongly in 3 of the 11 that didn't. It was off by 78 K (16%; +58 K) in 18 lowest reported temperatures of growth, against 47 K for guessing, and by 267 K (50%; +255 K) in 8 of decomposition, or 126 K (24%; +37 K) with graphite, against 86 K. Temperatures outside 50 to 650 °C count as those ends, and without graphite 9 of the 15 precursors didn't decompose below 650 °C. Most of the processes that grew the metal burn the ligands of Ru, Rh or Ir, and none confirms the model's growth from a chloride, or of a silicide or an aluminide. The model also missed our pass mark on published processes for Co, Cu, Ni, Pt, W and four nitrides, with no silicide or aluminide among them. They were listed beforehand, but the model was then changed after runs on closely related cycles, and a few weren't calculated. In rev-vdW-DF2 it grew the metal in 13 of 15 that did (7 if every adsorbate crowds every other, and 4 in RPBE), though two of those were only a Cu precursor's own decomposition. The count stayed at 13 until more of nitrogen's steps were added, which made it 14, but that came after these results had been seen, so the gain is no test. It grew the metal in just 2 of 12 more that had been set aside as poorer tests. It grew a conducting nitride in 2 of 10 that did, and only from 450 °C. Of 28 that gave an oxide, another nitride or nothing, it wrongly grew the conductor in 11 (4 with that crowding), and nothing in 14. With O₂ or O₃ as the only co-reactant, all 12 processes of Co, Cu, Ni and W really gave oxides, but it gave the metal in 7. It was off by a mean 122 K (23% of the absolute temperature; +89 K with its sign) in 11 lowest reported temperatures of growth, most of all on the nitrides, against 79 K for guessing their median. In 11 temperatures of decomposition, many only bounds and none on Cu or Ni, it was off by 264 K (51%; +264 K), or 135 K (26%; +84 K) with graphite, against 66 K. Those figures count as 650 °C the 2 that didn't grow below that, and the 7 that didn't decompose (1 with graphite)."], "members": [{"member": "η₂-CuAl(001)", "note": "Any metal from the precursor by itself grows at this compound face's rates, though it would soon cover the face, so such growth may be false. As the precursor lands, a ligand already lets go of much of its hold on the metal, so its binding includes that, and its first barriers aren't those of the whole molecule. Whether a search finds such a form is partly chance, and can make similar precursors' binding differ by over 2 eV. The precursor's carbon has no sink in the model's main runs, so any that stays shuts the face, and limits the growth by assumption. A lack of deposition by the precursor alone, or a window's upper end, is therefore no sign that it's stable. In the other limit, if its carbon can also become graphite with no barrier, which may be too easy, the precursor alone first goes on depositing at 525 °C in rev-vdW-DF2. Only bare C atoms and chains become graphite, so any other fragments can jam the face, and delay that by over 100 K.", "rev-vdW-DF2": 823.0, "r²SCAN+rVV10": 823.0, "optB88-vdW": 848.0, "RPBE": 723.0}, {"member": "θ-CuAl₂(001)", "note": "No temperature can be given in rev-vdW-DF2, r²SCAN+rVV10, optB88-vdW and RPBE. At 550 to 600 °C in rev-vdW-DF2; 625 to 650 °C in r²SCAN+rVV10; 575 to 625 °C in optB88-vdW; 550 to 600 °C in RPBE the deposit rises in step with the precursor's dose, though the precursor alone deposits almost nothing. That run has only the shared steps, and may crowd the precursor's own O, N or Si differently, so either result may be false. As the precursor lands, a ligand already lets go of much of its hold on the metal, so its binding includes that, and its first barriers aren't those of the whole molecule. Whether a search finds such a form is partly chance, and can make similar precursors' binding differ by over 2 eV. The precursor's carbon has no sink in the model's main runs, so any that stays shuts the face, and limits the growth by assumption. A lack of deposition by the precursor alone, or a window's upper end, is therefore no sign that it's stable. In the other limit, if its carbon can also become graphite with no barrier, which may be too easy, the precursor alone still stops up to 650 °C in rev-vdW-DF2. Other residues, or fragments that don't reach bare C, can still shut the face, so that is no sign of stability either. Near or below the simulated amounts of Cu*, CH* and N*, DFT's layers rebuild the face or react, so their saturation is unsure, and a real face may go on reacting."}, {"member": "θ-CuAl₂(101)", "note": "With shared crowding, 648 K. Any metal from the precursor by itself grows at this compound face's rates, though it would soon cover the face, so such growth may be false. As the precursor lands, a ligand already lets go of much of its hold on the metal, so its binding includes that, and its first barriers aren't those of the whole molecule. Whether a search finds such a form is partly chance, and can make similar precursors' binding differ by over 2 eV. The precursor's carbon has no sink in the model's main runs, so any that stays shuts the face, and limits the growth by assumption. A lack of deposition by the precursor alone, or a window's upper end, is therefore no sign that it's stable. In the other limit, if its carbon can also become graphite with no barrier, which may be too easy, the precursor alone first goes on depositing at 400 °C in rev-vdW-DF2. Only bare C atoms and chains become graphite, so any other fragments can jam the face, and delay that by over 100 K. Near or below the simulated amounts of Cu*, N(CH3)2*, C* and N*, DFT's layers rebuild the face or react, so their saturation is unsure, and a real face may go on reacting.", "rev-vdW-DF2": 598.0, "r²SCAN+rVV10": 498.0, "optB88-vdW": 623.0, "RPBE": 523.0}], "agreement": {"margin": 25.0, "all methods but RPBE": {"on_each_member's_sign": {"agree": 2, "disagree": 0}, "on_each_pair's_order": {"agree": 1, "disagree": 0}}, "all methods": {"on_each_member's_sign": {"agree": 2, "disagree": 0}, "on_each_pair's_order": {"agree": 1, "disagree": 0}}, "r²SCAN+rVV10 against rev-vdW-DF2": {"on_each_member's_sign": {"agree": 2, "disagree": 0}, "on_each_pair's_order": {"agree": 1, "disagree": 0}, "mean_difference": -50.0, "mean_absolute_difference_as_percent_of_the_mean_size": 7.0, "mean_absolute_difference_in_changes_between_members_as_percent_of_their_mean_size": 44.4}, "optB88-vdW against rev-vdW-DF2": {"on_each_member's_sign": {"agree": 2, "disagree": 0}, "on_each_pair's_order": {"agree": 1, "disagree": 0}, "mean_difference": 25.0, "mean_absolute_difference_as_percent_of_the_mean_size": 3.5, "mean_absolute_difference_in_changes_between_members_as_percent_of_their_mean_size": 0.0}, "RPBE against rev-vdW-DF2": {"on_each_member's_sign": {"agree": 2, "disagree": 0}, "on_each_pair's_order": {"agree": 1, "disagree": 0}, "mean_difference": -87.5, "mean_absolute_difference_as_percent_of_the_mean_size": 12.3, "mean_absolute_difference_in_changes_between_members_as_percent_of_their_mean_size": 11.1}}}, {"quantity": "the lowest temperature at which one dose of the precursor by itself leaves a C atom a nm² in broken ligands, in K", "methods_and_checks": ["Our own mean-field simulations of thermal ALD on one face of the film, every 25 °C from 50 to 650 °C, with rate constants from plane-wave DFT: rev-vdW-DF2's structures and vibrations, and each functional's single points. Doses are 10 Pa of the precursor for 2 s and 100 Pa of each co-reactant for 10 s. optB88-vdW is close kin to rev-vdW-DF2, and RPBE has no dispersion, which can give a molecule a false barrier to landing. The model has only the film's own surface and buries free carbon only where a quantity says so, so it can miss the decomposition that ends a real window. It assumes that by-products never return, so that an uphill cycle can run, that a dose of Si or B limits itself, and that just one layer of a compound film can react in a cycle, and mixes freely. It also assumes that H and a co-reactant's own species don't crowd the precursor's, though in DFT's layers they do. Many windows rest on that, so a note gives rev-vdW-DF2's value with shared crowding where it differs. Each cycle has its own list of steps, whose choice can change a carbon-bearing precursor's growth hundreds of times, and decide whether there is any. A full layer can jam, since a step's products need their whole size in it, which can give a false lack of growth. Growth can be very sensitive to those sizes: making one residue 7% smaller cut one cycle's a hundredfold, and giving fragments that differ only in H their own sizes, in place of one, moved some onsets by over 200 K, in several functionals alike. Growth counts as the film's where it's near its composition, the precursor doesn't go on depositing with its residues, and no one foreign solid stays favoured, with over one atom a nm² of its foreign elements on the face, through all the doses (in unlimited growth, the precursor's) of the last cycle, or of most of the last ones where they swing. One usually is after some dose, so a real film may be impure. Growth doesn't count as self-limited where a longer dose of the precursor, or of a co-reactant with Al or Zn, was found to raise the deposit steeply, to several layers. All four functionals put every checked deposition from a halide, a carbonyl or RuO4 too far uphill, by about half of its enthalpy's mean size, so a lack of growth, or etching, may be false even where they agree. This model missed our pass mark against published processes (70% of each outcome right, and temperatures within 50 K, better than guessing their median and 75% in order). So did an earlier version, whose cases guided its changes. It ran at its own doses, on flat faces, and is fitted to no case, but wasn't built blind to any. Growth counted, self-limited or not, at any temperature that the paper tried, unless one foreign solid stayed favoured. The figures are rev-vdW-DF2's. Its new cases are too few for a pass. Of 6 processes that grew the metal, it grew it in 3, but all of those are just old cases with one more dose. In 6 that grew an oxide or a nitride, it grew no metal, but nothing else either. For 7 precursors, its temperatures of decomposition were a mean 219 K from the published ones (42% of the absolute temperature; +162 K with its sign), or 120 K (23%; +40 K) if their carbon can become graphite, against 85 K for guessing their median. Many of the published ones are only upper bounds, and one is disputed. On the old cases, which are no test of the changes, it grew the metal in 19 of the 24 that did (RPBE in 4, and rev-vdW-DF2 in 2 if every adsorbate crowds every other), and wrongly in 3 of the 11 that didn't. It was off by 78 K (16%; +58 K) in 18 lowest reported temperatures of growth, against 47 K for guessing, and by 267 K (50%; +255 K) in 8 of decomposition, or 126 K (24%; +37 K) with graphite, against 86 K. Temperatures outside 50 to 650 °C count as those ends, and without graphite 9 of the 15 precursors didn't decompose below 650 °C. Most of the processes that grew the metal burn the ligands of Ru, Rh or Ir, and none confirms the model's growth from a chloride, or of a silicide or an aluminide. The model also missed our pass mark on published processes for Co, Cu, Ni, Pt, W and four nitrides, with no silicide or aluminide among them. They were listed beforehand, but the model was then changed after runs on closely related cycles, and a few weren't calculated. In rev-vdW-DF2 it grew the metal in 13 of 15 that did (7 if every adsorbate crowds every other, and 4 in RPBE), though two of those were only a Cu precursor's own decomposition. The count stayed at 13 until more of nitrogen's steps were added, which made it 14, but that came after these results had been seen, so the gain is no test. It grew the metal in just 2 of 12 more that had been set aside as poorer tests. It grew a conducting nitride in 2 of 10 that did, and only from 450 °C. Of 28 that gave an oxide, another nitride or nothing, it wrongly grew the conductor in 11 (4 with that crowding), and nothing in 14. With O₂ or O₃ as the only co-reactant, all 12 processes of Co, Cu, Ni and W really gave oxides, but it gave the metal in 7. It was off by a mean 122 K (23% of the absolute temperature; +89 K with its sign) in 11 lowest reported temperatures of growth, most of all on the nitrides, against 79 K for guessing their median. In 11 temperatures of decomposition, many only bounds and none on Cu or Ni, it was off by 264 K (51%; +264 K), or 135 K (26%; +84 K) with graphite, against 66 K. Those figures count as 650 °C the 2 that didn't grow below that, and the 7 that didn't decompose (1 with graphite)."], "members": [{"member": "η₂-CuAl(001)", "note": "Any metal from the precursor by itself grows at this compound face's rates, though it would soon cover the face, so such growth may be false. As the precursor lands, a ligand already lets go of much of its hold on the metal, so its binding includes that, and its first barriers aren't those of the whole molecule. Whether a search finds such a form is partly chance, and can make similar precursors' binding differ by over 2 eV. The precursor's carbon has no sink in the model's main runs, so any that stays shuts the face, and limits the growth by assumption. A lack of deposition by the precursor alone, or a window's upper end, is therefore no sign that it's stable. In the other limit, if its carbon can also become graphite with no barrier, which may be too easy, the precursor alone first goes on depositing at 525 °C in rev-vdW-DF2. Only bare C atoms and chains become graphite, so any other fragments can jam the face, and delay that by over 100 K.", "rev-vdW-DF2": 373.0, "r²SCAN+rVV10": 373.0, "optB88-vdW": 348.0, "RPBE": 498.0}, {"member": "θ-CuAl₂(001)", "note": "Perhaps lower in rev-vdW-DF2, r²SCAN+rVV10, optB88-vdW and RPBE. At 550 to 600 °C in rev-vdW-DF2; 625 to 650 °C in r²SCAN+rVV10; 575 to 625 °C in optB88-vdW; 550 to 600 °C in RPBE the deposit rises in step with the precursor's dose, though the precursor alone deposits almost nothing. That run has only the shared steps, and may crowd the precursor's own O, N or Si differently, so either result may be false. As the precursor lands, a ligand already lets go of much of its hold on the metal, so its binding includes that, and its first barriers aren't those of the whole molecule. Whether a search finds such a form is partly chance, and can make similar precursors' binding differ by over 2 eV. The precursor's carbon has no sink in the model's main runs, so any that stays shuts the face, and limits the growth by assumption. A lack of deposition by the precursor alone, or a window's upper end, is therefore no sign that it's stable. In the other limit, if its carbon can also become graphite with no barrier, which may be too easy, the precursor alone still stops up to 650 °C in rev-vdW-DF2. Other residues, or fragments that don't reach bare C, can still shut the face, so that is no sign of stability either. Near or below the simulated amounts of Cu*, CH* and N*, DFT's layers rebuild the face or react, so their saturation is unsure, and a real face may go on reacting.", "rev-vdW-DF2": 323.0, "r²SCAN+rVV10": 323.0, "optB88-vdW": 323.0, "RPBE": 323.0}, {"member": "θ-CuAl₂(101)", "note": "With shared crowding, 498 K. Any metal from the precursor by itself grows at this compound face's rates, though it would soon cover the face, so such growth may be false. As the precursor lands, a ligand already lets go of much of its hold on the metal, so its binding includes that, and its first barriers aren't those of the whole molecule. Whether a search finds such a form is partly chance, and can make similar precursors' binding differ by over 2 eV. The precursor's carbon has no sink in the model's main runs, so any that stays shuts the face, and limits the growth by assumption. A lack of deposition by the precursor alone, or a window's upper end, is therefore no sign that it's stable. In the other limit, if its carbon can also become graphite with no barrier, which may be too easy, the precursor alone first goes on depositing at 400 °C in rev-vdW-DF2. Only bare C atoms and chains become graphite, so any other fragments can jam the face, and delay that by over 100 K. Near or below the simulated amounts of Cu*, N(CH3)2*, C* and N*, DFT's layers rebuild the face or react, so their saturation is unsure, and a real face may go on reacting.", "rev-vdW-DF2": 398.0, "r²SCAN+rVV10": 423.0, "optB88-vdW": 398.0, "RPBE": 448.0}], "agreement": {"margin": 25.0, "all methods but RPBE": {"on_each_member's_sign": {"agree": 3, "disagree": 0}, "on_each_pair's_order": {"agree": 1, "disagree": 0, "too_close_to_tell": 2}}, "all methods": {"on_each_member's_sign": {"agree": 3, "disagree": 0}, "on_each_pair's_order": {"agree": 1, "disagree": 1, "too_close_to_tell": 1}}, "r²SCAN+rVV10 against rev-vdW-DF2": {"on_each_member's_sign": {"agree": 3, "disagree": 0}, "on_each_pair's_order": {"agree": 2, "disagree": 0, "too_close_to_tell": 1}, "mean_difference": 8.33, "mean_absolute_difference_as_percent_of_the_mean_size": 2.3, "mean_absolute_difference_in_changes_between_members_as_percent_of_their_mean_size": 33.3}, "optB88-vdW against rev-vdW-DF2": {"on_each_member's_sign": {"agree": 3, "disagree": 0}, "on_each_pair's_order": {"agree": 1, "disagree": 0, "too_close_to_tell": 2}, "mean_difference": -8.33, "mean_absolute_difference_as_percent_of_the_mean_size": 2.3, "mean_absolute_difference_in_changes_between_members_as_percent_of_their_mean_size": 33.3}, "RPBE against rev-vdW-DF2": {"on_each_member's_sign": {"agree": 3, "disagree": 0}, "on_each_pair's_order": {"agree": 2, "disagree": 0, "too_close_to_tell": 1}, "mean_difference": 58.3, "mean_absolute_difference_as_percent_of_the_mean_size": 16.0, "mean_absolute_difference_in_changes_between_members_as_percent_of_their_mean_size": 166.7}}}, {"quantity": "the lowest temperature at which the precursor by itself goes on depositing if its carbon can also become graphite with no barrier, in K", "methods_and_checks": ["Our own mean-field simulations of thermal ALD on one face of the film, every 25 °C from 50 to 650 °C, with rate constants from plane-wave DFT: rev-vdW-DF2's structures and vibrations, and each functional's single points. Doses are 10 Pa of the precursor for 2 s and 100 Pa of each co-reactant for 10 s. optB88-vdW is close kin to rev-vdW-DF2, and RPBE has no dispersion, which can give a molecule a false barrier to landing. The model has only the film's own surface and buries free carbon only where a quantity says so, so it can miss the decomposition that ends a real window. It assumes that by-products never return, so that an uphill cycle can run, that a dose of Si or B limits itself, and that just one layer of a compound film can react in a cycle, and mixes freely. It also assumes that H and a co-reactant's own species don't crowd the precursor's, though in DFT's layers they do. Many windows rest on that, so a note gives rev-vdW-DF2's value with shared crowding where it differs. Each cycle has its own list of steps, whose choice can change a carbon-bearing precursor's growth hundreds of times, and decide whether there is any. A full layer can jam, since a step's products need their whole size in it, which can give a false lack of growth. Growth can be very sensitive to those sizes: making one residue 7% smaller cut one cycle's a hundredfold, and giving fragments that differ only in H their own sizes, in place of one, moved some onsets by over 200 K, in several functionals alike. Growth counts as the film's where it's near its composition, the precursor doesn't go on depositing with its residues, and no one foreign solid stays favoured, with over one atom a nm² of its foreign elements on the face, through all the doses (in unlimited growth, the precursor's) of the last cycle, or of most of the last ones where they swing. One usually is after some dose, so a real film may be impure. Growth doesn't count as self-limited where a longer dose of the precursor, or of a co-reactant with Al or Zn, was found to raise the deposit steeply, to several layers. All four functionals put every checked deposition from a halide, a carbonyl or RuO4 too far uphill, by about half of its enthalpy's mean size, so a lack of growth, or etching, may be false even where they agree. This model missed our pass mark against published processes (70% of each outcome right, and temperatures within 50 K, better than guessing their median and 75% in order). So did an earlier version, whose cases guided its changes. It ran at its own doses, on flat faces, and is fitted to no case, but wasn't built blind to any. Growth counted, self-limited or not, at any temperature that the paper tried, unless one foreign solid stayed favoured. The figures are rev-vdW-DF2's. Its new cases are too few for a pass. Of 6 processes that grew the metal, it grew it in 3, but all of those are just old cases with one more dose. In 6 that grew an oxide or a nitride, it grew no metal, but nothing else either. For 7 precursors, its temperatures of decomposition were a mean 219 K from the published ones (42% of the absolute temperature; +162 K with its sign), or 120 K (23%; +40 K) if their carbon can become graphite, against 85 K for guessing their median. Many of the published ones are only upper bounds, and one is disputed. On the old cases, which are no test of the changes, it grew the metal in 19 of the 24 that did (RPBE in 4, and rev-vdW-DF2 in 2 if every adsorbate crowds every other), and wrongly in 3 of the 11 that didn't. It was off by 78 K (16%; +58 K) in 18 lowest reported temperatures of growth, against 47 K for guessing, and by 267 K (50%; +255 K) in 8 of decomposition, or 126 K (24%; +37 K) with graphite, against 86 K. Temperatures outside 50 to 650 °C count as those ends, and without graphite 9 of the 15 precursors didn't decompose below 650 °C. Most of the processes that grew the metal burn the ligands of Ru, Rh or Ir, and none confirms the model's growth from a chloride, or of a silicide or an aluminide. The model also missed our pass mark on published processes for Co, Cu, Ni, Pt, W and four nitrides, with no silicide or aluminide among them. They were listed beforehand, but the model was then changed after runs on closely related cycles, and a few weren't calculated. In rev-vdW-DF2 it grew the metal in 13 of 15 that did (7 if every adsorbate crowds every other, and 4 in RPBE), though two of those were only a Cu precursor's own decomposition. The count stayed at 13 until more of nitrogen's steps were added, which made it 14, but that came after these results had been seen, so the gain is no test. It grew the metal in just 2 of 12 more that had been set aside as poorer tests. It grew a conducting nitride in 2 of 10 that did, and only from 450 °C. Of 28 that gave an oxide, another nitride or nothing, it wrongly grew the conductor in 11 (4 with that crowding), and nothing in 14. With O₂ or O₃ as the only co-reactant, all 12 processes of Co, Cu, Ni and W really gave oxides, but it gave the metal in 7. It was off by a mean 122 K (23% of the absolute temperature; +89 K with its sign) in 11 lowest reported temperatures of growth, most of all on the nitrides, against 79 K for guessing their median. In 11 temperatures of decomposition, many only bounds and none on Cu or Ni, it was off by 264 K (51%; +264 K), or 135 K (26%; +84 K) with graphite, against 66 K. Those figures count as 650 °C the 2 that didn't grow below that, and the 7 that didn't decompose (1 with graphite)."], "members": [{"member": "η₂-CuAl(001)", "note": "With shared crowding, 823 K. Any metal from the precursor by itself grows at this compound face's rates, though it would soon cover the face, so such growth may be false. As the precursor lands, a ligand already lets go of much of its hold on the metal, so its binding includes that, and its first barriers aren't those of the whole molecule. Whether a search finds such a form is partly chance, and can make similar precursors' binding differ by over 2 eV. The precursor's carbon has no sink in the model's main runs, so any that stays shuts the face, and limits the growth by assumption. A lack of deposition by the precursor alone, or a window's upper end, is therefore no sign that it's stable. In the other limit, if its carbon can also become graphite with no barrier, which may be too easy, the precursor alone first goes on depositing at 525 °C in rev-vdW-DF2. Only bare C atoms and chains become graphite, so any other fragments can jam the face, and delay that by over 100 K.", "rev-vdW-DF2": 798.0, "r²SCAN+rVV10": 823.0, "optB88-vdW": 773.0, "RPBE": 723.0}, {"member": "θ-CuAl₂(001)", "note": "No temperature can be given in rev-vdW-DF2, r²SCAN+rVV10, optB88-vdW and RPBE. At 550 to 600 °C in rev-vdW-DF2; 625 to 650 °C in r²SCAN+rVV10; 575 to 625 °C in optB88-vdW; 550 to 600 °C in RPBE the deposit rises in step with the precursor's dose, though the precursor alone deposits almost nothing. That run has only the shared steps, and may crowd the precursor's own O, N or Si differently, so either result may be false. As the precursor lands, a ligand already lets go of much of its hold on the metal, so its binding includes that, and its first barriers aren't those of the whole molecule. Whether a search finds such a form is partly chance, and can make similar precursors' binding differ by over 2 eV. The precursor's carbon has no sink in the model's main runs, so any that stays shuts the face, and limits the growth by assumption. A lack of deposition by the precursor alone, or a window's upper end, is therefore no sign that it's stable. In the other limit, if its carbon can also become graphite with no barrier, which may be too easy, the precursor alone still stops up to 650 °C in rev-vdW-DF2. Other residues, or fragments that don't reach bare C, can still shut the face, so that is no sign of stability either. Near or below the simulated amounts of Cu*, CH* and N*, DFT's layers rebuild the face or react, so their saturation is unsure, and a real face may go on reacting."}, {"member": "θ-CuAl₂(101)", "note": "With shared crowding, 698 K. Any metal from the precursor by itself grows at this compound face's rates, though it would soon cover the face, so such growth may be false. As the precursor lands, a ligand already lets go of much of its hold on the metal, so its binding includes that, and its first barriers aren't those of the whole molecule. Whether a search finds such a form is partly chance, and can make similar precursors' binding differ by over 2 eV. The precursor's carbon has no sink in the model's main runs, so any that stays shuts the face, and limits the growth by assumption. A lack of deposition by the precursor alone, or a window's upper end, is therefore no sign that it's stable. In the other limit, if its carbon can also become graphite with no barrier, which may be too easy, the precursor alone first goes on depositing at 400 °C in rev-vdW-DF2. Only bare C atoms and chains become graphite, so any other fragments can jam the face, and delay that by over 100 K. Near or below the simulated amounts of Cu*, N(CH3)2*, C* and N*, DFT's layers rebuild the face or react, so their saturation is unsure, and a real face may go on reacting.", "rev-vdW-DF2": 673.0, "r²SCAN+rVV10": 498.0, "optB88-vdW": 723.0, "RPBE": 523.0}], "agreement": {"margin": 25.0, "all methods but RPBE": {"on_each_member's_sign": {"agree": 2, "disagree": 0}, "on_each_pair's_order": {"agree": 1, "disagree": 0}}, "all methods": {"on_each_member's_sign": {"agree": 2, "disagree": 0}, "on_each_pair's_order": {"agree": 1, "disagree": 0}}, "r²SCAN+rVV10 against rev-vdW-DF2": {"on_each_member's_sign": {"agree": 2, "disagree": 0}, "on_each_pair's_order": {"agree": 1, "disagree": 0}, "mean_difference": -75.0, "mean_absolute_difference_as_percent_of_the_mean_size": 13.6, "mean_absolute_difference_in_changes_between_members_as_percent_of_their_mean_size": 160.0}, "optB88-vdW against rev-vdW-DF2": {"on_each_member's_sign": {"agree": 2, "disagree": 0}, "on_each_pair's_order": {"agree": 1, "disagree": 0}, "mean_difference": 12.5, "mean_absolute_difference_as_percent_of_the_mean_size": 5.1, "mean_absolute_difference_in_changes_between_members_as_percent_of_their_mean_size": 60.0}, "RPBE against rev-vdW-DF2": {"on_each_member's_sign": {"agree": 2, "disagree": 0}, "on_each_pair's_order": {"agree": 1, "disagree": 0}, "mean_difference": -112.0, "mean_absolute_difference_as_percent_of_the_mean_size": 15.3, "mean_absolute_difference_in_changes_between_members_as_percent_of_their_mean_size": 60.0}}}, {"quantity": "the width of the film's window of self-limited growth up to 400 °C, in K (25 for each temperature in it)", "methods_and_checks": ["Our own mean-field simulations of thermal ALD on one face of the film, every 25 °C from 50 to 650 °C, with rate constants from plane-wave DFT: rev-vdW-DF2's structures and vibrations, and each functional's single points. Doses are 10 Pa of the precursor for 2 s and 100 Pa of each co-reactant for 10 s. optB88-vdW is close kin to rev-vdW-DF2, and RPBE has no dispersion, which can give a molecule a false barrier to landing. The model has only the film's own surface and buries free carbon only where a quantity says so, so it can miss the decomposition that ends a real window. It assumes that by-products never return, so that an uphill cycle can run, that a dose of Si or B limits itself, and that just one layer of a compound film can react in a cycle, and mixes freely. It also assumes that H and a co-reactant's own species don't crowd the precursor's, though in DFT's layers they do. Many windows rest on that, so a note gives rev-vdW-DF2's value with shared crowding where it differs. Each cycle has its own list of steps, whose choice can change a carbon-bearing precursor's growth hundreds of times, and decide whether there is any. A full layer can jam, since a step's products need their whole size in it, which can give a false lack of growth. Growth can be very sensitive to those sizes: making one residue 7% smaller cut one cycle's a hundredfold, and giving fragments that differ only in H their own sizes, in place of one, moved some onsets by over 200 K, in several functionals alike. Growth counts as the film's where it's near its composition, the precursor doesn't go on depositing with its residues, and no one foreign solid stays favoured, with over one atom a nm² of its foreign elements on the face, through all the doses (in unlimited growth, the precursor's) of the last cycle, or of most of the last ones where they swing. One usually is after some dose, so a real film may be impure. Growth doesn't count as self-limited where a longer dose of the precursor, or of a co-reactant with Al or Zn, was found to raise the deposit steeply, to several layers. All four functionals put every checked deposition from a halide, a carbonyl or RuO4 too far uphill, by about half of its enthalpy's mean size, so a lack of growth, or etching, may be false even where they agree. This model missed our pass mark against published processes (70% of each outcome right, and temperatures within 50 K, better than guessing their median and 75% in order). So did an earlier version, whose cases guided its changes. It ran at its own doses, on flat faces, and is fitted to no case, but wasn't built blind to any. Growth counted, self-limited or not, at any temperature that the paper tried, unless one foreign solid stayed favoured. The figures are rev-vdW-DF2's. Its new cases are too few for a pass. Of 6 processes that grew the metal, it grew it in 3, but all of those are just old cases with one more dose. In 6 that grew an oxide or a nitride, it grew no metal, but nothing else either. For 7 precursors, its temperatures of decomposition were a mean 219 K from the published ones (42% of the absolute temperature; +162 K with its sign), or 120 K (23%; +40 K) if their carbon can become graphite, against 85 K for guessing their median. Many of the published ones are only upper bounds, and one is disputed. On the old cases, which are no test of the changes, it grew the metal in 19 of the 24 that did (RPBE in 4, and rev-vdW-DF2 in 2 if every adsorbate crowds every other), and wrongly in 3 of the 11 that didn't. It was off by 78 K (16%; +58 K) in 18 lowest reported temperatures of growth, against 47 K for guessing, and by 267 K (50%; +255 K) in 8 of decomposition, or 126 K (24%; +37 K) with graphite, against 86 K. Temperatures outside 50 to 650 °C count as those ends, and without graphite 9 of the 15 precursors didn't decompose below 650 °C. Most of the processes that grew the metal burn the ligands of Ru, Rh or Ir, and none confirms the model's growth from a chloride, or of a silicide or an aluminide. The model also missed our pass mark on published processes for Co, Cu, Ni, Pt, W and four nitrides, with no silicide or aluminide among them. They were listed beforehand, but the model was then changed after runs on closely related cycles, and a few weren't calculated. In rev-vdW-DF2 it grew the metal in 13 of 15 that did (7 if every adsorbate crowds every other, and 4 in RPBE), though two of those were only a Cu precursor's own decomposition. The count stayed at 13 until more of nitrogen's steps were added, which made it 14, but that came after these results had been seen, so the gain is no test. It grew the metal in just 2 of 12 more that had been set aside as poorer tests. It grew a conducting nitride in 2 of 10 that did, and only from 450 °C. Of 28 that gave an oxide, another nitride or nothing, it wrongly grew the conductor in 11 (4 with that crowding), and nothing in 14. With O₂ or O₃ as the only co-reactant, all 12 processes of Co, Cu, Ni and W really gave oxides, but it gave the metal in 7. It was off by a mean 122 K (23% of the absolute temperature; +89 K with its sign) in 11 lowest reported temperatures of growth, most of all on the nitrides, against 79 K for guessing their median. In 11 temperatures of decomposition, many only bounds and none on Cu or Ni, it was off by 264 K (51%; +264 K), or 135 K (26%; +84 K) with graphite, against 66 K. Those figures count as 650 °C the 2 that didn't grow below that, and the 7 that didn't decompose (1 with graphite)."], "members": [{"member": "η₂-CuAl(001)", "note": "Any metal from the precursor by itself grows at this compound face's rates, though it would soon cover the face, so such growth may be false. As the precursor lands, a ligand already lets go of much of its hold on the metal, so its binding includes that, and its first barriers aren't those of the whole molecule. Whether a search finds such a form is partly chance, and can make similar precursors' binding differ by over 2 eV. The precursor's carbon has no sink in the model's main runs, so any that stays shuts the face, and limits the growth by assumption. A lack of deposition by the precursor alone, or a window's upper end, is therefore no sign that it's stable. In the other limit, if its carbon can also become graphite with no barrier, which may be too easy, the precursor alone first goes on depositing at 525 °C in rev-vdW-DF2. Only bare C atoms and chains become graphite, so any other fragments can jam the face, and delay that by over 100 K. In rev-vdW-DF2 at 350 to 400 °C a dose converts or removes nearly all of the main solid in the one layer within reach, so with a deeper reach it might go on.", "rev-vdW-DF2": 0.0, "r²SCAN+rVV10": 0.0, "optB88-vdW": 0.0, "RPBE": 0.0}, {"member": "θ-CuAl₂(001)", "note": "At 550 to 600 °C in rev-vdW-DF2; 625 to 650 °C in r²SCAN+rVV10; 575 to 625 °C in optB88-vdW; 550 to 600 °C in RPBE the deposit rises in step with the precursor's dose, though the precursor alone deposits almost nothing. That run has only the shared steps, and may crowd the precursor's own O, N or Si differently, so either result may be false. As the precursor lands, a ligand already lets go of much of its hold on the metal, so its binding includes that, and its first barriers aren't those of the whole molecule. Whether a search finds such a form is partly chance, and can make similar precursors' binding differ by over 2 eV. The precursor's carbon has no sink in the model's main runs, so any that stays shuts the face, and limits the growth by assumption. A lack of deposition by the precursor alone, or a window's upper end, is therefore no sign that it's stable. In the other limit, if its carbon can also become graphite with no barrier, which may be too easy, the precursor alone still stops up to 650 °C in rev-vdW-DF2. Other residues, or fragments that don't reach bare C, can still shut the face, so that is no sign of stability either. At 200 °C in rev-vdW-DF2; 200 °C in optB88-vdW the cycles don't settle, but swing, and their mean is given. Such swings need the model's uniform layer, and may not be real. Near or below the simulated amounts of Cu*, CH* and N*, DFT's layers rebuild the face or react, so their saturation is unsure, and a real face may go on reacting.", "rev-vdW-DF2": 0.0, "r²SCAN+rVV10": 0.0, "optB88-vdW": 0.0, "RPBE": 0.0}, {"member": "θ-CuAl₂(101)", "note": "Any metal from the precursor by itself grows at this compound face's rates, though it would soon cover the face, so such growth may be false. As the precursor lands, a ligand already lets go of much of its hold on the metal, so its binding includes that, and its first barriers aren't those of the whole molecule. Whether a search finds such a form is partly chance, and can make similar precursors' binding differ by over 2 eV. The precursor's carbon has no sink in the model's main runs, so any that stays shuts the face, and limits the growth by assumption. A lack of deposition by the precursor alone, or a window's upper end, is therefore no sign that it's stable. In the other limit, if its carbon can also become graphite with no barrier, which may be too easy, the precursor alone first goes on depositing at 400 °C in rev-vdW-DF2. Only bare C atoms and chains become graphite, so any other fragments can jam the face, and delay that by over 100 K. Growth counts as self-limited at 275 to 400 °C in RPBE, though it's unlimited at a lower temperature. Only thresholds tell the two apart, so it may still rise in step with the dose. At 300 °C in r²SCAN+rVV10; 325 °C in optB88-vdW the cycles don't settle, but swing, and their mean is given. Such swings need the model's uniform layer, and may not be real. In rev-vdW-DF2 at 350 to 400 °C a dose converts or removes nearly all of the main solid in the one layer within reach, so with a deeper reach it might go on. Near or below the simulated amounts of Cu*, N(CH3)2*, C* and N*, DFT's layers rebuild the face or react, so their saturation is unsure, and a real face may go on reacting.", "rev-vdW-DF2": 0.0, "r²SCAN+rVV10": 0.0, "optB88-vdW": 0.0, "RPBE": 0.0}], "agreement": {"margin": 25.0, "all methods but RPBE": {"on_each_member's_sign": {"agree": 0, "disagree": 0, "too_close_to_tell": 3}, "on_each_pair's_order": {"agree": 0, "disagree": 0, "too_close_to_tell": 3}}, "all methods": {"on_each_member's_sign": {"agree": 0, "disagree": 0, "too_close_to_tell": 3}, "on_each_pair's_order": {"agree": 0, "disagree": 0, "too_close_to_tell": 3}}, "r²SCAN+rVV10 against rev-vdW-DF2": {"on_each_member's_sign": {"agree": 0, "disagree": 0, "too_close_to_tell": 3}, "on_each_pair's_order": {"agree": 0, "disagree": 0, "too_close_to_tell": 3}, "mean_difference": 0.0, "mean_absolute_difference_as_percent_of_the_mean_size": null, "mean_absolute_difference_in_changes_between_members_as_percent_of_their_mean_size": null}, "optB88-vdW against rev-vdW-DF2": {"on_each_member's_sign": {"agree": 0, "disagree": 0, "too_close_to_tell": 3}, "on_each_pair's_order": {"agree": 0, "disagree": 0, "too_close_to_tell": 3}, "mean_difference": 0.0, "mean_absolute_difference_as_percent_of_the_mean_size": null, "mean_absolute_difference_in_changes_between_members_as_percent_of_their_mean_size": null}, "RPBE against rev-vdW-DF2": {"on_each_member's_sign": {"agree": 0, "disagree": 0, "too_close_to_tell": 3}, "on_each_pair's_order": {"agree": 0, "disagree": 0, "too_close_to_tell": 3}, "mean_difference": 0.0, "mean_absolute_difference_as_percent_of_the_mean_size": null, "mean_absolute_difference_in_changes_between_members_as_percent_of_their_mean_size": null}}}]}